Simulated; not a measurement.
{"series": "Adsorption of the compounds MMe3 on hydroxylated monoclinic ZrO₂(-111), with 4.5 bridging OH per nm², beyond DFT", "what_changes": "the central atom M", "about": "These values are gathered from the members' own records, and the series may have further members that aren't given here. A pair of members is compared in the methods that have both. The methods disagree on it if two put it in opposite orders, each by more than any stated margin, and it's otherwise too close to tell if one is within that margin. Signs are counted likewise. A percentage is null where the mean size is within the margin. Agreement between methods doesn't show that they're right.", "quantities": [{"quantity": "adsorption energy, in eV", "methods_and_checks": ["Plane-wave PAW DFT, with one adsorbate in a periodic slab's cell. A learned potential proposed the poses, r²SCAN+rVV10 relaxed the best, and the other functionals took its lowest structure, which they relaxed again on metals and left as it was elsewhere, so another form may be lower in them. Each value is for the lowest structure found in which the adsorbate stays whole, counted from the clean slab and the free adsorbate, and is negative for binding. A member that reacted in every start, or in effect in its lowest structure, is missing. Reactions weren't searched for and no barrier was calculated, so a member with no remark on a lower product may be only metastable too. Members can also differ in their cell, as each one's coverage shows, and unlike surfaces in their slab's thickness and in how fully they're ended. The methods beyond DFT are single points on r²SCAN+rVV10's structures. The RPA takes the whole slab and PBEsol's orbitals, and rSE adds renormalised single excitations. A CCSD(T)-corrected value is RPA+rSE's on the slab, or failing that r²SCAN+rVV10's, plus CCSD(T)'s difference from it on a capped cluster."], "members": [{"member": "GaMe3", "note": "0.8 per nm²; Ga bonded to the surface's O at 2.04 Å, with 1 Zr–O bond of the slab opened; in r²SCAN+rVV10 its class is unchecked against measurements; in RPA+rSE its class is unchecked against measurements", "RPA+rSE": -1.27, "RPA": -1.14, "r²SCAN+rVV10": -1.37, "rev-vdW-DF2": -1.05, "RPBE-D3": -1.1, "HSE06-D3": -1.5, "ωB97M-V": -1.37}, {"member": "InMe3", "note": "0.8 per nm²; In bonded to the surface's O at 2.23 Å, with 1 Zr–O bond of the slab opened; in r²SCAN+rVV10 its class is unchecked against measurements; in RPA+rSE its class is unchecked against measurements", "RPA+rSE": -1.28, "RPA": -1.13, "r²SCAN+rVV10": -1.41, "rev-vdW-DF2": -1.02, "RPBE-D3": -1.0, "HSE06-D3": -1.53, "ωB97M-V": -1.42}], "agreement": {"margin": 0.05, "all methods": {"on_each_member's_sign": {"agree": 2, "disagree": 0}, "on_each_pair's_order": {"agree": 0, "disagree": 0, "too_close_to_tell": 1}}, "RPA against RPA+rSE": {"on_each_member's_sign": {"agree": 2, "disagree": 0}, "on_each_pair's_order": {"agree": 0, "disagree": 0, "too_close_to_tell": 1}, "mean_difference": 0.14, "mean_absolute_difference_as_percent_of_the_mean_size": 11.0, "mean_absolute_difference_in_changes_between_members_as_percent_of_their_mean_size": null}, "r²SCAN+rVV10 against RPA+rSE": {"on_each_member's_sign": {"agree": 2, "disagree": 0}, "on_each_pair's_order": {"agree": 0, "disagree": 0, "too_close_to_tell": 1}, "mean_difference": -0.115, "mean_absolute_difference_as_percent_of_the_mean_size": 9.0, "mean_absolute_difference_in_changes_between_members_as_percent_of_their_mean_size": null}, "rev-vdW-DF2 against RPA+rSE": {"on_each_member's_sign": {"agree": 2, "disagree": 0}, "on_each_pair's_order": {"agree": 0, "disagree": 0, "too_close_to_tell": 1}, "mean_difference": 0.24, "mean_absolute_difference_as_percent_of_the_mean_size": 18.8, "mean_absolute_difference_in_changes_between_members_as_percent_of_their_mean_size": null}, "RPBE-D3 against RPA+rSE": {"on_each_member's_sign": {"agree": 2, "disagree": 0}, "on_each_pair's_order": {"agree": 0, "disagree": 0, "too_close_to_tell": 1}, "mean_difference": 0.225, "mean_absolute_difference_as_percent_of_the_mean_size": 17.6, "mean_absolute_difference_in_changes_between_members_as_percent_of_their_mean_size": null}, "HSE06-D3 against RPA+rSE": {"on_each_member's_sign": {"agree": 2, "disagree": 0}, "on_each_pair's_order": {"agree": 0, "disagree": 0, "too_close_to_tell": 1}, "mean_difference": -0.24, "mean_absolute_difference_as_percent_of_the_mean_size": 18.8, "mean_absolute_difference_in_changes_between_members_as_percent_of_their_mean_size": null}, "ωB97M-V against RPA+rSE": {"on_each_member's_sign": {"agree": 2, "disagree": 0}, "on_each_pair's_order": {"agree": 0, "disagree": 0, "too_close_to_tell": 1}, "mean_difference": -0.12, "mean_absolute_difference_as_percent_of_the_mean_size": 9.4, "mean_absolute_difference_in_changes_between_members_as_percent_of_their_mean_size": null}}}]}